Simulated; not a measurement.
{"formula": "SrRhPtGe2", "space_group": "P4/nmm", "property": "orbital make-up of the electronic states", "method": {"name": "r²SCAN, with Löwdin's projections of the states", "program": "our DFT code", "known_error": "In our tests on 61 crystals, our DFT code and VASP agreed within 0.05 eV on a centre and 1 point on a share nine times in ten, but another choice of orbitals often changes a share by 10 to 60% of itself, and typically moves a centre by 0.1 eV, or by 0.3 for an early metal's d and 0.7 for a metal's p."}, "notes": ["Our DFT code projects the states on free atoms' orbitals, made orthogonal by Löwdin's method, and our own script averages over energy, so counts and shares are approximate.", "A shell's centre is the mean energy of the middle 80% of its filled states, over all its element's atoms, and its marks are the means around their 10% and 90% points. Its count includes its share of the bonds, so a formally empty shell has one too.", "Energies are from the Fermi level, and states are counted down to −12 eV, or −17 for Ge 4s and Ge 4p. A shell may have gaps between its marks, so its centre is a mean and needn't be a level. Weight in a distant band can pull a mark far out, and the centre too.", "Densities of states are of both spins, and are converged to about 5%, except beside narrow peaks and in dips. Those at the Fermi level are averaged over about 0.1 eV, so beside a steep edge they take in its tail.", "The rest of the states lies in shells that aren't named, such as most elements' outer s, or in no orbital, as between the atoms. Most metals' empty p shells aren't projected on, so their neighbours' counts and shares take in part of that weight.", "The empty d shell of Sr is projected on for the shares, and not for the counts.", "The d shell of Sr is wide enough to take in part of the neighbours' states, so its weight at the Fermi level can be too high.", "These states are calculated without spin–orbit coupling, which would split Pt 5d."], "values": {"filled_shells": {"Rh 4d": {"electrons_per_atom": 8.4, "centre_eV": -2.78, "lower_mark_eV": -4.6, "upper_mark_eV": -1.4}, "Pt 5d": {"electrons_per_atom": 9.1, "centre_eV": -3.87, "lower_mark_eV": -5.7, "upper_mark_eV": -2.0}, "Ge 4s": {"electrons_per_atom": 1.5, "centre_eV": -9.01, "lower_mark_eV": -10.9, "upper_mark_eV": -2.8}, "Ge 4p": {"electrons_per_atom": 2.9, "centre_eV": -3.57, "lower_mark_eV": -6.3, "upper_mark_eV": -0.6}}, "states_at_the_fermi_level_per_eV_per_atom": 0.39, "mean_states_per_eV_per_atom_in_ranges_from_the_fermi_level": {"−1.5 to 0 eV": 0.45, "−0.3 to 0 eV": 0.4, "0 to 0.3 eV": 0.38, "0 to 1.5 eV": 0.46}, "shares_at_the_fermi_level_percent": {"Ge 4p": 38, "Sr 4d": 19, "Rh 4d": 16, "Pt 5d": 14, "Ge 4s": 5, "the rest": 7}, "states_at_the_fermi_level_per_eV_per_atom_of_its_element": {"Sr 4d": 0.38, "Rh 4d": 0.32, "Pt 5d": 0.28, "Ge 4s": 0.049, "Ge 4p": 0.37}}, "structure": {"origin_choice": 2, "cell": {"a": 4.315, "c": 10.29}, "sites": [["Sr", "2c", 0.25, 0.25, 0.2516], ["Rh", "2a", 0.75, 0.25, 0], ["Pt", "2c", 0.25, 0.25, 0.6276], ["Ge", "2b", 0.75, 0.25, 0.5], ["Ge", "2c", 0.25, 0.25, 0.8791]], "relaxed_in": "r²SCAN", "starting_structure": "a guess, made by putting other elements into another crystal's structure, and relaxing or resizing it with learned potentials"}, "ground_state": {"method": "r²SCAN", "program": "our DFT code", "energy_above_hull_meV_per_atom": 6, "magnetic_order": "none"}, "notes_on_the_results": {"notes": ["Within 1.5 eV of the Fermi level the density of states, per eV and atom and averaged over about 0.1 eV, is highest (0.64) at the lower end of that range. Within 1.5 eV of the Fermi level it is lowest (0.33) at the upper end of that range."]}, "run_times": {"this_property": ["Our DFT code, r²SCAN single point with density of states, 2 runs (10 atoms, 256 k-points, 1,575-point k-mesh for the density of states): 18 to 19 s each on 16 vCPUs (AMD EPYC).", "Of these, the runs added for the analysis of the shells (methods run: r²SCAN) used 5.1 vCPU-minutes.", "Of these, the runs added for the analysis of the Fermi level (methods run: r²SCAN) used 4.8 vCPU-minutes.", "A calculation may also rest on runs that weren't added for it."]}}